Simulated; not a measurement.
{"property": "binding of a point defect to a dislocation", "host": "Au", "host_structure": "fcc", "dislocation": "1/2⟨110⟩ edge dislocation", "burgers_vector": "1/2⟨110⟩, 2.89 Å long", "line": "⟨112⟩", "glide_plane": "{111}", "defect": "Al in place of Au", "series": ["Substitutes for Au, and its vacancy, at the 1/2⟨110⟩ edge dislocation in Au, by defect", "Al in place of Au at the dislocations of Au, by dislocation", "Substitutional Al at the 1/2⟨110⟩ edge dislocation in fcc elements, by host"], "definition": "The defect's energy in the perfect crystal less that at its best place found at the core, each over the same cell without it, so that a positive value means attraction. The defect is defined by the atoms added and removed, and may take any shape.", "cell": "A periodic cell of 744 atoms, 10.0 Å long along the line, has two straight dislocations of opposite sign. Each lies 26 Å from the nearest other, and the cell was strained to cancel its mean normal stresses across the line, which leaves shear stresses of up to 0.5 GPa. Like dislocations repeat every 45 Å on a glide plane, which makes a split or spread core narrower than a lone one. One dislocation takes the defect.", "method": "Plane-wave PAW DFT in our DFT code, at 0 K, with no vibrations or spin–orbit coupling. Every run has a cutoff of 330 eV (the middle of its fade, and below the program's default for many elements), with our DFT code's larger frozen core for Au, and Gaussian smearing of 0.25 eV. PBEsol relaxed the structures, at its own lattice. The values in r²SCAN and RPBE are single points on those, scaled to each one's own volume. Each supercell's energy follows our DFT code's search for lower electronic states, magnetic ones included. The reference is a perfect supercell of 288 atoms with the same length along the line. Forces are under 0.02 eV/Å, with the atoms over 12 Å across the line from the defect held, on a 1×1×2 k-mesh that is shifted by a quarter step. Half-shifted meshes of 2×2×6 and 3×3×6 in the two cells, run from the same moments with no new search, change PBEsol's binding by +0.07 eV, which is added to each method's value. They also decide between places within 0.08 eV.", "search": "At the core the learned potential PET-MAD made 38 relaxations, from unlike sites and from random leaps. DFT relaxed 4 structures: the lowest of those and some sites picked for their strain or bonding. The perfect crystal was searched likewise, with 1 in DFT.", "known_errors": "This kind of calculation narrowly missed its check against measurements. r²SCAN gave 9 of 13 bindings within a factor of 1.5 (median error 18%), while H in Al, N in Fe, O in Ta and Ag in Al were 36 to 70% too weak. Differences between like cases had 13 of 16 signs right, but a median error of 53%, where 50% was allowed. That covers only the hosts Al, Fe, Ni, Cu, Ag, Ta and W. In a test with embedded-atom potentials, this cell bound a vacancy 16% more strongly in Al and 26% more strongly in Cu than a cell over twice as wide. In 5 DFT repeats, a line at least half as long again changed the binding by 0.015 eV (3%) on average. In 11 random cases, a search twice as wide and from another seed changed none by over 0.03 eV (3%). On nine bindings in Al, Cu, Mo and W, eight of them in smaller cells, r²SCAN in VASP differed by 0.012 eV (2%) on average, and by at most 0.035 eV (9%). On 27 in Al, Nb and Ta it differed by 0.029 eV (4%) on average, and most for Fe, whose moments differed too: by 0.12 eV (14%) in Ta, and by 0.23 eV in Nb, where our DFT code found no binding. In 58 tests of r²SCAN, PBEsol and RPBE on small cells, these settings gave forces within 0.5% of those at 600 eV with the default cores.", "doubts": ["Some of these results are doubtful; see the notes after them."], "binding_energy_eV": {"PBEsol": 0.2, "r²SCAN": 0.24, "RPBE": 0.23}, "agreement": "All find attraction. They span 0.04 eV, or 18% of their mean size.", "by_place": {"about": "PBEsol's binding at each unlike place that it relaxed, on the relaxations' mesh, plus the finer meshes' change of the best place's binding. So the other rows can be 0.1 eV off.", "columns": ["x from the core's middle (Å)", "y", "the clean site's volume (% over the crystal's)", "nearest atoms", "binding (eV)"], "rows": [[-4.2, -0.9, -1.4, "11 Au at 2.66–2.98 Å", 0.2], [-5.6, -0.9, -1.3, "11 Au at 2.66–2.96 Å", 0.18], [15.3, -0.4, 0.0, "12 Au at 2.80–2.88 Å", -0.02, "between the dislocations"], [-4.6, 1.6, 5.3, "12 Au at 2.68–3.22 Å", -0.03]]}, "structures_in_PBEsol": {"about": "Of the main states. Atoms are given in Å from the guest, with z along the line, and at the core y normal to {111}. The crystal's nearest neighbours are 2.89 Å apart. A Löwdin charge depends on its basis, and suits only a comparison of the two places.", "clean_core": {"atoms_unlike_the_crystal's_by_common_neighbour_analysis_in_5.00_ang_of_line": {"hcp": 10, "other": 9}}, "at_the_core": {"ang_from_the_core's_middle": 4.3, "side": "the extra half-plane's (compressed)", "clean_site's_Voronoi_volume_percent_over_the_crystal's": -1.4, "nearest_atoms": "11 Au at 2.66–2.98 Å", "ang_off_its_site": 0.05, "host_atoms_that_moved_over_0.3_bonds": 0, "Lowdin_charge_e": -0.89, "moment_added_to_the_cell_muB": 0.0, "atoms": ["Al 0.00 0.00 0.00", "Au 2.66 0.09 -0.14", "Au -2.65 0.16 0.19", "Au 1.31 0.07 2.35", "Au -1.34 0.08 -2.33", "Au -0.53 2.33 1.29", "Au 0.97 2.35 -1.11", "Au 1.30 -2.33 -0.78", "Au -1.48 -2.28 -0.70", "Au -0.09 -2.35 1.74", "Au 1.37 0.02 -2.59", "Au -1.40 0.03 2.63", "Au -2.14 2.53 -1.25", "Au 2.61 2.45 1.41", "Au 2.72 -2.38 1.69", "Au -0.09 -2.38 -3.26", "Au -2.92 -2.29 1.84"]}, "in_the_perfect_crystal": {"nearest_atoms": "12 Au at 2.84–2.85 Å", "ang_off_its_site": 0.0, "host_atoms_that_moved_over_0.3_bonds": 0, "Lowdin_charge_e": -0.87, "moment_added_to_the_cell_muB": 0.0, "atoms": ["Al 0.00 0.00 0.00", "Au 1.42 2.32 0.82", "Au -1.42 -2.32 -0.82", "Au -1.42 2.32 0.82", "Au 1.42 -2.32 -0.82", "Au -1.42 0.00 -2.46", "Au 0.00 2.32 -1.64", "Au 2.84 0.00 0.00", "Au -2.84 0.00 0.00", "Au 0.00 -2.32 1.64", "Au 1.42 0.00 2.46", "Au -1.42 0.00 2.47", "Au 1.42 0.00 -2.47", "Au 0.00 2.36 3.35", "Au 0.00 -2.37 -3.35", "Au 2.90 2.37 -1.67", "Au -2.90 -2.37 1.67", "Au -2.90 2.37 -1.67", "Au 2.90 -2.37 1.67"]}}, "notes_on_the_results": {"doubts": ["The other methods borrow the main one's correction for the k-mesh. For this guest their difference from it changes between perfect supercells, so their bindings may be a tenth or more off."]}, "run_times": ["PBEsol relaxation of the host alone in the dipole's cell, with a search for lower electronic states, in our DFT code (744 atoms): 308 s on one H100.", "a search of a defect's sites and shapes, with the learned potential PET-MAD, 2 runs (288 to 744 atoms): 126 to 330 s each on 16 vCPUs (AMD EPYC 9755).", "PBEsol relaxation of the defect in the dipole's cell, with a search for lower electronic states, in our DFT code, 4 runs (744 atoms): 234 to 268 s each on one H100.", "PBEsol single point of the host alone in the dipole's cell, on a finer mesh, in our DFT code (744 atoms): 249 s on one H100.", "PBEsol single point of the defect in the dipole's cell, on a finer mesh, in our DFT code, 2 runs (744 atoms): 152 to 166 s each on one H100.", "r²SCAN single point of the defect in the dipole's cell, with a search for lower electronic states, in our DFT code (744 atoms): 330 s on one H100.", "r²SCAN single point of the host alone in the dipole's cell, with a search for lower electronic states, in our DFT code (744 atoms): 338 s on one H100.", "RPBE single point of the defect in the dipole's cell, with a search for lower electronic states, in our DFT code (744 atoms): 209 s on one H100.", "RPBE single point of the host alone in the dipole's cell, with a search for lower electronic states, in our DFT code (744 atoms): 200 s on one H100.", "PBEsol relaxation of the host alone in the perfect supercell, with a search for lower electronic states, in our DFT code (288 atoms): 30 s on one H100.", "PBEsol relaxation of the defect in the perfect supercell, with a search for lower electronic states, in our DFT code (288 atoms): 36 s on one H100.", "PBEsol single point of the host alone in the perfect supercell, on a finer mesh, in our DFT code (288 atoms): 30 s on one H100.", "PBEsol single point of the defect in the perfect supercell, on a finer mesh, in our DFT code (288 atoms): 31 s on one H100.", "r²SCAN single point of the defect in the perfect supercell, with a search for lower electronic states, in our DFT code (288 atoms): 42 s on one H100.", "r²SCAN single point of the host alone in the perfect supercell, with a search for lower electronic states, in our DFT code (288 atoms): 42 s on one H100.", "RPBE single point of the defect in the perfect supercell, with a search for lower electronic states, in our DFT code (288 atoms): 30 s on one H100.", "RPBE single point of the host alone in the perfect supercell, with a search for lower electronic states, in our DFT code (288 atoms): 31 s on one H100."]}